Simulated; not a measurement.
{"material": "P4mm PbTiO₃(100) on R-3m YOF(0001)", "family": "junctions of semiconductors and insulators", "design": {"substrate": "YOF", "film": "PbTiO3", "fit": 1}, "method": "One abrupt interface between two stoichiometric slabs in vacuum, at 0 K, with the film strained to the substrate. Indices are on the axes of each space group's standard setting. Each crystal was relaxed beforehand in r²SCAN+rVV10 in VASP. The learned potential PET-MAD ranked its faces and endings, and with D3 chose the arrangement, and but for magnetic metals and some other magnets set the film's thinning and inner displacements and each slab's far face, which DFT holds as they are. r²SCAN+rVV10 in our DFT code (PAW, 480 eV, dipole correction) relaxed up to 6 Å on each side of the interface, and the same atoms of each slab alone, for up to three pairs of endings. The values are those of the pair with the highest work of separation less the cost of its two cuts, which is the potential's less what the bare slabs gain in DFT. Band edges are those of the unstrained bulk crystals in HSE06, plus any spin–orbit shift from r²SCAN in VASP, lined up by the atoms' potentials in each slab's middle, and followed to the interface along any field there.", "check_against_measurements": {"summary": "The valence offsets were compared with published measurements on 103 pairs, whatever face was measured, and the conduction offsets on 40, many of them derived from measured gaps. They were 0.91 and 0.93 eV off (root mean square). Half of the valence offsets were within 0.38 eV, but 19 missed by over 1 eV, and the worst by 3.9 eV. Sorted afterwards, those with a face that is said to be made neutral by a partly filled plane, or with a warning of a field, did no better than predicting no change, and those with a gap of over 6 eV were about 1.2 eV off. The work and the dipole are unchecked. About a fifth of the library was added after this comparison: most of its magnets, ordered alloys and semimetals, every crystal of over 24 atoms, and those with Pr, Nd or a noble gas.", "properties": {"valence offset": {"bar": "missed, with a mean error in a change of 0.92 eV, against a bar of 0.35 and 1.76 for predicting no change", "least_change_taken_as_resolved": "0.95 eV"}, "conduction offset": {"bar": "missed, with a mean error in a change of 0.70 eV, against a bar of 0.35 and 1.42 for predicting no change", "least_change_taken_as_resolved": "0.95 eV"}}}, "known_limit": "Our DFT code often warns that a k-mesh, which is shifted off Γ, lacks the crystal's symmetry. For 107 bulk crystals with that warning, the HSE06 gaps were within 0.1 eV of VASP's. Its effect on the slabs is untested.", "warnings": ["Nothing tests how far the two crystals would react in time, or whether this interface could be grown. Other faces, endings or oxygen contents can give very different values."], "substrate": {"formula": "YOF", "space_group": "R-3m", "lattice_lengths_A": [3.786, 3.786, 18.832], "face": "(0001)", "cells_in_the_ending": 1, "outer_planes_before_relaxing": "F, Y at 1.0 Å, O at 1.6 Å", "on_the_relaxed_bare_face": "each element's outermost atom lies at a depth of 0.0 Å for F, 1.1 Å for Y and 1.6 Å for O", "hse06_gap_eV": 6.66, "r2scan_rvv10_gap_without_spin_orbit_coupling_eV": 5.47, "spin_orbit_coupling_included": true, "bare_ionisation_energy_eV": 7.53, "bare_electron_affinity_eV": 0.87}, "film": {"formula": "PbTiO3", "space_group": "P4mm", "lattice_lengths_A": [3.895, 3.895, 4.133], "face": "(100)", "cells_in_the_ending": 1, "outer_planes_before_relaxing": "TiO₂, PbO at 1.9 Å", "on_the_relaxed_bare_face": "each element's outermost atom lies at a depth of 0.0 Å for O, 0.2 Å for Ti and 1.9 Å for Pb", "note": "The lattice lengths are the unstrained crystal's, and the bare levels the strained film's.", "hse06_gap_eV": 2.86, "r2scan_rvv10_gap_without_spin_orbit_coupling_eV": 2.0, "spin_orbit_coupling_included": true, "bare_ionisation_energy_eV": 6.3, "bare_electron_affinity_eV": 3.44}, "fit": "5 cells of PbTiO₃(100) on 6 of YOF(0001), with [010] along [1-210], in 74.5 Å² and 233 atoms; the film is strained by −2.8% and −4.8% in the plane and +3.3% along its normal", "values": {"valence_offset_eV": 1.42, "conduction_offset_eV": -2.38, "work_of_separation_J_per_m2": 0.58, "shortest_distance_across_A": 2.09, "interface_dipole_eV": 0.19, "alignment": "straddling (type I), with the lower conduction edge in PbTiO₃ and the higher valence edge in PbTiO₃"}, "standard_errors": {}, "definitions": {"valence_offset_eV": "The film's valence edge less the substrate's.", "conduction_offset_eV": "The film's conduction edge less the substrate's.", "work_of_separation_J_per_m2": "The energy to part the interface into two relaxed slabs, with the film still strained.", "shortest_distance_across_A": "The shortest distance between an atom of the substrate and one of the film.", "interface_dipole_eV": "How far joining raises the film's levels against the substrate's, from where a common vacuum level puts them."}, "search": ["the learned potential PET-MAD, with D3's dispersion, relaxed 32 placings of 2 pairs of endings, and has a work of separation of 0.69 J/m² for this one", "YOF ends, before relaxing and in one cell of its face, in F, Y at 1.0 Å, O at 1.6 Å", "PbTiO₃ ends, before relaxing and in one cell of its face, in TiO₂, PbO at 1.9 Å"], "other_endings": ["in the same DFT with PbTiO₃ ending in PbO, TiO₂ at 1.9 Å, which ranks 0.27 J/m² behind: valence offset +2.68 eV, conduction offset −1.13 eV, dipole +0.06 eV and work of separation 0.32 J/m², with a bare ionisation energy of 4.92 eV for PbTiO₃ and Pb–F nearest across (its joined cell's furthest atom, of Pb, moved 0.20 Å)"], "bonding": "shortest distance across 2.09 Å (Ti–F, the film's atom first); contacts within 1.17 times their covalent radii and 0.7 Å of both atoms' shortest: Ti–F 4.0 per nm² at 2.09–2.20 Å, O–Y 2.7 per nm² at 2.50–2.95 Å, Ti–Y 1.3 per nm² at 3.75 Å", "structure": {"cell_A": [[3.786, 0.0, 0.0], [0.0, 19.673, 0.0], [0.0, 0.0, 51.2]], "symbols": "F Y O O Y F F Y O O Y F F Y O O Y F F Y O O Y F F Y O O Y F F Y O O Y F F Y O O Y F F Y O O Y F F Y O O Y F F Y O O Y F F Y O O Y F F Y O O Y F F Y O O Y F F Y O O Y F F Y O O Y F F Y O O Y F F Y O O Y F F Y O O Y F Pb O Ti O O Pb O Ti O O Pb O Ti O O Pb O Ti O O Pb O Ti O O Pb O Ti O O Pb O Ti O O Pb O Ti O O Pb O Ti O O Pb O Ti O O Pb O Ti O O Pb O Ti O O Pb O Ti O O Pb O Ti O O Pb O Ti O O Pb O Ti O O Pb O Ti O O Pb O Ti O O Pb O Ti O O Pb O Ti O O Pb O Ti O O Pb O Ti O O Pb O Ti O O Pb O Ti O O Pb O Ti O O", "substrate_atoms": 108, "positions_from_the_learned_potential_A": [[1.9, 1.1, 6.71], [0.0, 2.19, 7.77], [0.0, 0.0, 8.35], [0.0, 2.19, 10.03], [1.89, 3.28, 10.59], [1.89, 1.09, 11.65], [1.89, 3.28, 13.01], [1.89, 1.09, 14.06], [0.0, 2.19, 14.61], [1.89, 1.09, 16.33], [0.0, 2.19, 16.88], [0.0, 0.0, 17.93], [3.79, 2.16, 19.32], [1.89, 3.26, 20.33], [1.89, 1.07, 20.94], [1.89, 3.27, 22.57], [1.89, 1.16, 23.21], [0.0, 2.61, 24.46], [0.0, 4.38, 6.71], [1.89, 5.46, 7.77], [1.89, 3.28, 8.35], [1.89, 5.47, 10.03], [3.79, 6.56, 10.59], [0.0, 4.37, 11.65], [3.79, 6.56, 13.01], [0.0, 4.37, 14.06], [1.89, 5.46, 14.61], [3.79, 4.37, 16.33], [1.89, 5.46, 16.88], [1.89, 3.28, 17.93], [1.89, 5.46, 19.28], [3.78, 6.56, 20.28], [3.78, 4.37, 20.86], [3.78, 6.58, 22.5], [3.78, 4.45, 23.08], [1.89, 5.45, 24.04], [1.9, 7.65, 6.71], [0.0, 8.74, 7.77], [0.0, 6.56, 8.35], [0.0, 8.74, 10.03], [1.89, 9.84, 10.59], [1.89, 7.65, 11.65], [1.89, 9.84, 13.01], [1.89, 7.65, 14.06], [0.0, 8.74, 14.61], [1.89, 7.65, 16.33], [0.0, 8.74, 16.88], [0.0, 6.56, 17.93], [3.78, 8.77, 19.29], [1.89, 9.81, 20.33], [1.89, 7.65, 20.85], [1.89, 9.76, 22.65], [1.89, 7.57, 23.13], [3.78, 8.37, 24.36], [0.0, 10.93, 6.71], [1.89, 12.02, 7.77], [1.89, 9.84, 8.35], [1.89, 12.02, 10.03], [3.79, 13.12, 10.59], [0.0, 10.93, 11.65], [3.79, 13.12, 13.01], [0.0, 10.93, 14.06], [1.89, 12.02, 14.61], [3.79, 10.93, 16.33], [1.89, 12.02, 16.88], [1.89, 9.84, 17.93], [1.89, 12.03, 19.33], [3.78, 13.14, 20.34], [3.78, 10.91, 20.92], [3.78, 13.09, 22.6], [3.78, 10.92, 23.1], [1.89, 11.97, 24.12], [1.9, 14.21, 6.71], [0.0, 15.3, 7.77], [0.0, 13.12, 8.35], [0.0, 15.3, 10.03], [1.89, 16.39, 10.59], [1.89, 14.21, 11.65], [1.89, 16.39, 13.01], [1.89, 14.21, 14.06], [0.0, 15.3, 14.61], [1.89, 14.21, 16.33], [0.0, 15.3, 16.88], [0.0, 13.12, 17.93], [3.79, 15.34, 19.38], [1.89, 16.42, 20.46], [1.89, 14.22, 20.95], [1.89, 16.35, 22.77], [1.89, 14.15, 23.21], [3.78, 15.1, 24.37], [0.0, 17.49, 6.71], [1.89, 18.58, 7.77], [1.89, 16.39, 8.35], [1.89, 18.58, 10.03], [3.79, 0.0, 10.59], [0.0, 17.49, 11.65], [3.79, 19.67, 13.01], [0.0, 17.49, 14.06], [1.89, 18.58, 14.61], [3.79, 17.49, 16.33], [1.89, 18.58, 16.88], [1.89, 16.39, 17.93], [1.89, 18.55, 19.36], [3.78, 19.67, 20.4], [3.78, 17.52, 21.07], [3.78, 0.14, 22.73], [3.78, 17.53, 23.36], [1.89, 18.68, 24.16], [1.9, 9.74, 44.49], [3.78, 7.24, 44.48], [0.0, 7.5, 42.58], [3.78, 9.28, 42.56], [1.89, 7.19, 42.55], [1.9, 9.59, 40.5], [3.78, 7.26, 40.52], [0.0, 7.5, 38.53], [0.0, 9.26, 38.53], [1.89, 7.21, 38.53], [1.89, 9.6, 36.52], [0.0, 7.26, 36.52], [0.0, 7.5, 34.51], [0.0, 9.26, 34.51], [1.89, 7.21, 34.51], [1.89, 9.6, 32.5], [0.0, 7.26, 32.5], [3.78, 7.41, 30.44], [0.0, 9.25, 30.42], [1.89, 7.26, 30.43], [1.89, 9.53, 28.6], [3.79, 7.32, 28.28], [0.0, 7.76, 26.43], [0.0, 9.5, 26.64], [1.89, 7.39, 26.18], [1.9, 5.81, 44.49], [3.78, 3.31, 44.48], [0.0, 3.56, 42.58], [3.78, 5.35, 42.56], [1.89, 3.26, 42.55], [1.9, 5.65, 40.5], [3.78, 3.33, 40.52], [0.0, 3.56, 38.53], [0.0, 5.33, 38.53], [1.89, 3.28, 38.53], [1.89, 5.66, 36.52], [0.0, 3.32, 36.52], [0.0, 3.56, 34.51], [0.0, 5.33, 34.51], [1.89, 3.28, 34.51], [1.89, 5.66, 32.5], [0.0, 3.32, 32.5], [0.0, 3.57, 30.42], [0.0, 5.36, 30.44], [1.89, 3.3, 30.5], [1.89, 5.54, 27.91], [3.78, 3.3, 28.43], [3.78, 3.32, 26.46], [0.0, 5.11, 26.29], [1.89, 3.12, 26.47], [1.9, 1.87, 44.49], [3.78, 19.05, 44.48], [0.0, 19.3, 42.58], [3.78, 1.41, 42.56], [1.89, 19.0, 42.55], [1.9, 1.72, 40.5], [3.78, 19.06, 40.52], [0.0, 19.3, 38.53], [0.0, 1.4, 38.53], [1.89, 19.02, 38.53], [1.89, 1.73, 36.52], [0.0, 19.06, 36.52], [0.0, 19.3, 34.51], [0.0, 1.4, 34.51], [1.89, 19.02, 34.51], [1.89, 1.73, 32.5], [0.0, 19.06, 32.5], [0.0, 19.31, 30.56], [3.79, 1.4, 30.49], [1.89, 19.01, 30.56], [1.89, 1.59, 28.39], [3.79, 18.93, 28.62], [3.79, 19.09, 26.75], [0.0, 1.18, 26.56], [1.89, 18.92, 26.82], [1.9, 17.61, 44.49], [3.78, 15.11, 44.48], [0.0, 15.37, 42.58], [3.78, 17.15, 42.56], [1.89, 15.06, 42.55], [1.9, 17.45, 40.5], [3.78, 15.13, 40.52], [0.0, 15.36, 38.53], [0.0, 17.13, 38.53], [1.89, 15.08, 38.53], [1.89, 17.46, 36.52], [0.0, 15.13, 36.52], [0.0, 15.36, 34.51], [0.0, 17.13, 34.51], [1.89, 15.08, 34.51], [1.89, 17.46, 32.5], [0.0, 15.13, 32.5], [3.78, 15.33, 30.53], [0.0, 17.12, 30.59], [1.9, 15.13, 30.49], [1.89, 17.33, 28.68], [0.0, 15.37, 28.37], [3.78, 15.5, 26.4], [0.0, 17.24, 25.9], [1.9, 15.23, 26.37], [1.9, 13.68, 44.49], [3.78, 11.18, 44.48], [0.0, 11.43, 42.58], [3.78, 13.22, 42.56], [1.89, 11.13, 42.55], [1.9, 13.52, 40.5], [3.78, 11.2, 40.52], [0.0, 11.43, 38.53], [0.0, 13.2, 38.53], [1.89, 11.15, 38.53], [1.89, 13.53, 36.52], [0.0, 11.19, 36.52], [0.0, 11.43, 34.51], [0.0, 13.2, 34.51], [1.89, 11.15, 34.51], [1.89, 13.53, 32.5], [0.0, 11.19, 32.5], [3.79, 11.48, 30.56], [0.0, 13.26, 30.55], [1.9, 11.17, 30.57], [1.89, 13.63, 28.21], [0.0, 11.36, 28.63], [3.78, 11.51, 26.81], [3.79, 13.31, 26.54], [1.89, 11.32, 26.68]], "relaxed_positions_A": [[1.9, 1.1, 6.71], [0.0, 2.19, 7.77], [0.0, 0.0, 8.35], [0.0, 2.19, 10.03], [1.89, 3.28, 10.59], [1.89, 1.09, 11.65], [1.89, 3.28, 13.01], [1.89, 1.09, 14.06], [0.0, 2.19, 14.61], [1.89, 1.09, 16.33], [0.0, 2.19, 16.88], [0.0, 0.0, 17.93], [3.79, 2.16, 19.3], [1.89, 3.26, 20.32], [1.89, 1.07, 20.93], [1.89, 3.27, 22.55], [1.89, 1.16, 23.2], [0.0, 2.59, 24.42], [0.0, 4.38, 6.71], [1.89, 5.46, 7.77], [1.89, 3.28, 8.35], [1.89, 5.47, 10.03], [3.79, 6.56, 10.59], [0.0, 4.37, 11.65], [3.79, 6.56, 13.01], [0.0, 4.37, 14.06], [1.89, 5.46, 14.61], [3.79, 4.37, 16.33], [1.89, 5.46, 16.88], [1.89, 3.28, 17.93], [1.89, 5.46, 19.26], [3.79, 6.56, 20.28], [3.79, 4.37, 20.85], [3.79, 6.58, 22.5], [3.79, 4.45, 23.09], [1.89, 5.44, 24.01], [1.9, 7.65, 6.71], [0.0, 8.74, 7.77], [0.0, 6.56, 8.35], [0.0, 8.74, 10.03], [1.89, 9.84, 10.59], [1.89, 7.65, 11.65], [1.89, 9.84, 13.01], [1.89, 7.65, 14.06], [0.0, 8.74, 14.61], [1.89, 7.65, 16.33], [0.0, 8.74, 16.88], [0.0, 6.56, 17.93], [3.79, 8.76, 19.27], [1.89, 9.81, 20.32], [1.89, 7.65, 20.84], [1.89, 9.77, 22.61], [1.89, 7.57, 23.14], [3.79, 8.45, 24.29], [0.0, 10.93, 6.71], [1.89, 12.02, 7.77], [1.89, 9.84, 8.35], [1.89, 12.02, 10.03], [3.79, 13.12, 10.59], [0.0, 10.93, 11.65], [3.79, 13.12, 13.01], [0.0, 10.93, 14.06], [1.89, 12.02, 14.61], [3.79, 10.93, 16.33], [1.89, 12.02, 16.88], [1.89, 9.84, 17.93], [1.89, 12.03, 19.31], [3.79, 13.14, 20.34], [3.79, 10.91, 20.9], [3.79, 13.08, 22.58], [3.79, 10.91, 23.09], [1.89, 11.96, 24.09], [1.9, 14.21, 6.71], [0.0, 15.3, 7.77], [0.0, 13.12, 8.35], [0.0, 15.3, 10.03], [1.89, 16.39, 10.59], [1.89, 14.21, 11.65], [1.89, 16.39, 13.01], [1.89, 14.21, 14.06], [0.0, 15.3, 14.61], [1.89, 14.21, 16.33], [0.0, 15.3, 16.88], [0.0, 13.12, 17.93], [3.79, 15.34, 19.35], [1.89, 16.42, 20.46], [1.89, 14.22, 20.94], [1.89, 16.35, 22.74], [1.89, 14.14, 23.2], [3.79, 15.1, 24.31], [0.0, 17.49, 6.71], [1.89, 18.58, 7.77], [1.89, 16.39, 8.35], [1.89, 18.58, 10.03], [3.79, 0.0, 10.59], [0.0, 17.49, 11.65], [3.79, 19.67, 13.01], [0.0, 17.49, 14.06], [1.89, 18.58, 14.61], [3.79, 17.49, 16.33], [1.89, 18.58, 16.88], [1.89, 16.39, 17.93], [1.89, 18.55, 19.34], [3.79, 19.67, 20.4], [3.79, 17.52, 21.04], [3.79, 0.14, 22.7], [3.79, 17.52, 23.35], [1.89, 18.69, 24.13], [1.9, 9.74, 44.47], [3.78, 7.24, 44.46], [0.0, 7.5, 42.56], [3.78, 9.28, 42.54], [1.89, 7.19, 42.54], [1.9, 9.59, 40.49], [3.78, 7.26, 40.5], [-0.0, 7.5, 38.51], [0.0, 9.27, 38.52], [1.89, 7.22, 38.51], [1.89, 9.6, 36.51], [0.0, 7.26, 36.5], [-0.0, 7.5, 34.49], [0.0, 9.27, 34.49], [1.89, 7.22, 34.49], [1.89, 9.6, 32.48], [0.0, 7.26, 32.48], [3.78, 7.4, 30.45], [-0.0, 9.24, 30.39], [1.89, 7.28, 30.4], [1.89, 9.5, 28.6], [3.79, 7.33, 28.21], [0.0, 7.77, 26.39], [0.0, 9.51, 26.58], [1.89, 7.39, 26.07], [1.9, 5.81, 44.47], [3.78, 3.31, 44.46], [0.0, 3.56, 42.56], [3.78, 5.35, 42.54], [1.89, 3.26, 42.54], [1.9, 5.65, 40.49], [3.78, 3.33, 40.5], [-0.0, 3.56, 38.51], [0.0, 5.33, 38.52], [1.89, 3.28, 38.51], [1.89, 5.66, 36.51], [0.0, 3.33, 36.5], [-0.0, 3.56, 34.49], [0.0, 5.33, 34.49], [1.89, 3.28, 34.49], [1.89, 5.66, 32.48], [0.0, 3.33, 32.48], [0.0, 3.58, 30.4], [0.0, 5.37, 30.42], [1.89, 3.31, 30.48], [1.89, 5.52, 27.83], [3.79, 3.32, 28.4], [3.79, 3.3, 26.44], [-0.0, 5.09, 26.23], [1.89, 3.12, 26.43], [1.9, 1.87, 44.47], [3.78, 19.05, 44.46], [0.0, 19.3, 42.56], [3.78, 1.41, 42.54], [1.89, 19.0, 42.54], [1.9, 1.72, 40.49], [3.78, 19.07, 40.5], [-0.0, 19.3, 38.51], [0.0, 1.4, 38.52], [1.89, 19.02, 38.51], [1.89, 1.73, 36.51], [0.0, 19.06, 36.5], [-0.0, 19.3, 34.49], [0.0, 1.4, 34.49], [1.89, 19.02, 34.49], [1.89, 1.73, 32.48], [0.0, 19.06, 32.48], [-0.0, 19.31, 30.55], [3.79, 1.41, 30.46], [1.89, 19.02, 30.54], [1.89, 1.56, 28.37], [3.79, 18.93, 28.59], [3.79, 19.07, 26.72], [0.0, 1.17, 26.53], [1.89, 18.92, 26.79], [1.9, 17.61, 44.47], [3.78, 15.11, 44.46], [0.0, 15.37, 42.56], [3.78, 17.15, 42.54], [1.89, 15.06, 42.54], [1.9, 17.46, 40.49], [3.78, 15.13, 40.5], [-0.0, 15.37, 38.51], [0.0, 17.14, 38.52], [1.89, 15.08, 38.51], [1.89, 17.47, 36.51], [0.0, 15.13, 36.5], [-0.0, 15.37, 34.49], [0.0, 17.14, 34.49], [1.89, 15.08, 34.49], [1.89, 17.47, 32.48], [0.0, 15.13, 32.48], [3.78, 15.33, 30.53], [-0.0, 17.13, 30.56], [1.89, 15.15, 30.45], [1.89, 17.31, 28.67], [0.0, 15.41, 28.3], [3.78, 15.49, 26.36], [0.0, 17.25, 25.83], [1.89, 15.22, 26.3], [1.9, 13.68, 44.47], [3.78, 11.18, 44.46], [0.0, 11.43, 42.56], [3.78, 13.22, 42.54], [1.89, 11.13, 42.54], [1.9, 13.52, 40.49], [3.78, 11.2, 40.5], [-0.0, 11.43, 38.51], [0.0, 13.2, 38.52], [1.89, 11.15, 38.51], [1.89, 13.53, 36.51], [0.0, 11.2, 36.5], [-0.0, 11.43, 34.49], [0.0, 13.2, 34.49], [1.89, 11.15, 34.49], [1.89, 13.53, 32.48], [0.0, 11.2, 32.48], [3.79, 11.49, 30.54], [0.0, 13.27, 30.52], [1.89, 11.17, 30.55], [1.89, 13.62, 28.16], [0.0, 11.36, 28.6], [3.78, 11.5, 26.79], [3.79, 13.32, 26.51], [1.89, 11.34, 26.68]], "largest_force_eV_per_A": 0.074}, "run_times": ["structure search with the learned potential PET-MAD and D3 (233 atoms): 609 s on 16 vCPUs (AMD EPYC).", "r²SCAN+rVV10 potentials and edges of a bulk crystal in our DFT code, 2 runs (5 to 6 atoms): 4 to 11 s each on 16 vCPUs (AMD EPYC).", "HSE06 band edges of a bulk crystal in our DFT code, 2 runs (5 to 6 atoms): 9 to 10 s each on 16 vCPUs (AMD EPYC).", "r²SCAN+rVV10 relaxation of a slab in our DFT code, 5 runs (108 to 233 atoms): 101 to 833 s each on 16 vCPUs (AMD EPYC, Intel Xeon).", "r²SCAN+rVV10 single point of a slab in our DFT code, 2 runs (233 atoms): 348 to 353 s each on 60 vCPUs (AMD EPYC, Intel Xeon).", "r²SCAN+rVV10 single point of a slab in our DFT code, 3 runs (108 to 125 atoms): 99 to 215 s each on 16 vCPUs (Intel Xeon)."]}